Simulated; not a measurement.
{"formula": "Sr3AgBiO6", "space_group": "R-3c", "property": "infrared spectrum", "method": {"name": "r²SCAN, from the harmonic vibrations at Γ and the Born charges", "program": "dft", "known_error": "In our tests of r²SCAN on 200 measured infrared and Raman lines of 41 crystals, half of the frequencies were within 1.6% and nine in ten within 7%, soft ones worst, but no intensity was compared with a measurement."}, "notes": ["By symmetry, the optical modes are 4A1g + 10Eg, seen in Raman spectra alone; 6A2u + 11Eu, seen in infrared spectra alone; and 5A1u + 6A2g, seen in neither.", "Only a few kinds of bond are examined in naming a mode's motion, so it may also stretch others.", "The lines are at their harmonic, transverse frequencies. Stability away from Γ wasn't calculated. Intensities are areas, averaged over directions and for a mole of the formula as it's written. A relative one has the largest as 100, and is null where symmetry forbids the line. Brackets give the direction of the field that is absorbed. Only the main shares of the kinetic energy are given.", "The values leave out spin–orbit coupling.", "The remaining notes are on the crystal's structure and ground state.", "r²SCAN puts Cu's and Ag's filled d levels too high, so such a compound's gap is typically 0.8 to 1.5 eV too narrow, and can close."], "values": {"infrared_active_lines": 17, "strongest_line_cm-1": 266, "its_intensity_km_per_mol": 1419, "total_intensity_km_per_mol": 6374, "highest_polar_longitudinal_frequency_cm-1": 573, "lines": [{"frequency_cm-1": 45, "symmetry": "Eg", "relative_intensity": null, "raman_active": true, "kinetic_energy": "Ag 94%"}, {"frequency_cm-1": 49, "symmetry": "Eu (⊥ c)", "relative_intensity": 2, "raman_active": false, "kinetic_energy": "Ag 73%"}, {"frequency_cm-1": 85, "symmetry": "Eu (⊥ c)", "relative_intensity": 5, "raman_active": false, "kinetic_energy": "Sr 68%, Bi 16%"}, {"frequency_cm-1": 90, "symmetry": "A2u (∥ c)", "relative_intensity": 1, "raman_active": false, "kinetic_energy": "Sr 69%, Bi 17%"}, {"frequency_cm-1": 99, "symmetry": "A1u", "relative_intensity": null, "raman_active": false, "kinetic_energy": "Bi 51%, Sr 41%"}, {"frequency_cm-1": 102, "symmetry": "A1g", "relative_intensity": null, "raman_active": true, "kinetic_energy": "Sr 98%"}, {"frequency_cm-1": 111, "symmetry": "Eu (⊥ c)", "relative_intensity": 0, "raman_active": false, "kinetic_energy": "Bi 48%, Sr 42%"}, {"frequency_cm-1": 115, "symmetry": "A2g", "relative_intensity": null, "raman_active": false, "kinetic_energy": "Sr 82%"}, {"frequency_cm-1": 116, "symmetry": "Eg", "relative_intensity": null, "raman_active": true, "kinetic_energy": "Sr 96%"}, {"frequency_cm-1": 128, "symmetry": "A2u (∥ c)", "relative_intensity": 0, "raman_active": false, "kinetic_energy": "Sr 65%, Ag 29%"}, {"frequency_cm-1": 140, "symmetry": "A2g", "relative_intensity": null, "raman_active": false, "kinetic_energy": "Ag 48%, Sr 36%, O 16%", "motion": "stretches Ag–Bi"}, {"frequency_cm-1": 142, "symmetry": "Eg", "relative_intensity": null, "raman_active": true, "kinetic_energy": "Sr 72%, O 27%"}, {"frequency_cm-1": 146, "symmetry": "Eu (⊥ c)", "relative_intensity": 19, "raman_active": false, "kinetic_energy": "Sr 56%, Bi 31%"}, {"frequency_cm-1": 151, "symmetry": "A2g", "relative_intensity": null, "raman_active": false, "kinetic_energy": "O 70%, Ag 28%", "motion": "turns BiO₆ groups"}, {"frequency_cm-1": 156, "symmetry": "Eg", "relative_intensity": null, "raman_active": true, "kinetic_energy": "Sr 82%, O 17%"}, {"frequency_cm-1": 161, "symmetry": "A1u", "relative_intensity": null, "raman_active": false, "kinetic_energy": "Sr 55%, Bi 36%"}, {"frequency_cm-1": 173, "symmetry": "Eg", "relative_intensity": null, "raman_active": true, "kinetic_energy": "O 73%, Sr 27%", "motion": "turns BiO₆ groups"}, {"frequency_cm-1": 176, "symmetry": "Eu (⊥ c)", "relative_intensity": 45, "raman_active": false, "kinetic_energy": "Sr 72%, O 18%"}, {"frequency_cm-1": 184, "symmetry": "A2u (∥ c)", "relative_intensity": 9, "raman_active": false, "kinetic_energy": "Ag 48%, Bi 34%", "motion": "stretches Ag–Bi"}, {"frequency_cm-1": 184, "symmetry": "Eg", "relative_intensity": null, "raman_active": true, "kinetic_energy": "O 82%, Sr 17%", "motion": "turns BiO₆ groups"}, {"frequency_cm-1": 187, "symmetry": "A2g", "relative_intensity": null, "raman_active": false, "kinetic_energy": "Sr 80%"}, {"frequency_cm-1": 208, "symmetry": "A1g", "relative_intensity": null, "raman_active": true, "kinetic_energy": "O 98%", "motion": "turns BiO₆ groups"}, {"frequency_cm-1": 213, "symmetry": "Eu (⊥ c)", "relative_intensity": 1, "raman_active": false, "kinetic_energy": "O 94%", "motion": "bends BiO₆ groups"}, {"frequency_cm-1": 216, "symmetry": "A2u (∥ c)", "relative_intensity": 4, "raman_active": false, "kinetic_energy": "O 87%", "motion": "bends BiO₆ groups"}, {"frequency_cm-1": 250, "symmetry": "Eu (⊥ c)", "relative_intensity": 31, "raman_active": false, "kinetic_energy": "O 84%", "motion": "bends BiO₆ groups"}, {"frequency_cm-1": 266, "symmetry": "A2u (∥ c)", "relative_intensity": 100, "raman_active": false, "kinetic_energy": "O 87%", "motion": "bends BiO₆ groups"}, {"frequency_cm-1": 276, "symmetry": "A1u", "relative_intensity": null, "raman_active": false, "kinetic_energy": "O 97%", "motion": "bends BiO₆ groups"}, {"frequency_cm-1": 296, "symmetry": "Eu (⊥ c)", "relative_intensity": 76, "raman_active": false, "kinetic_energy": "O 85%", "motion": "bends BiO₆ groups"}, {"frequency_cm-1": 315, "symmetry": "A2g", "relative_intensity": null, "raman_active": false, "kinetic_energy": "O 98%", "motion": "bends BiO₆ groups"}, {"frequency_cm-1": 319, "symmetry": "Eg", "relative_intensity": null, "raman_active": true, "kinetic_energy": "O 100%", "motion": "bends BiO₆ groups"}, {"frequency_cm-1": 345, "symmetry": "Eg", "relative_intensity": null, "raman_active": true, "kinetic_energy": "O 99%", "motion": "bends BiO₆ groups"}, {"frequency_cm-1": 350, "symmetry": "Eu (⊥ c)", "relative_intensity": 25, "raman_active": false, "kinetic_energy": "O 85%", "motion": "bends BiO₆ groups"}, {"frequency_cm-1": 372, "symmetry": "A1u", "relative_intensity": null, "raman_active": false, "kinetic_energy": "O 92%", "motion": "bends BiO₆ groups"}, {"frequency_cm-1": 383, "symmetry": "A1g", "relative_intensity": null, "raman_active": true, "kinetic_energy": "O 100%", "motion": "bends BiO₆ groups"}, {"frequency_cm-1": 476, "symmetry": "A2u (∥ c)", "relative_intensity": 56, "raman_active": false, "kinetic_energy": "O 93%", "motion": "stretches Bi–O antisymmetrically"}, {"frequency_cm-1": 487, "symmetry": "Eg", "relative_intensity": null, "raman_active": true, "kinetic_energy": "O 100%", "motion": "stretches Bi–O antisymmetrically"}, {"frequency_cm-1": 489, "symmetry": "Eu (⊥ c)", "relative_intensity": 19, "raman_active": false, "kinetic_energy": "O 95%", "motion": "stretches Bi–O antisymmetrically"}, {"frequency_cm-1": 510, "symmetry": "A1u", "relative_intensity": null, "raman_active": false, "kinetic_energy": "O 94%", "motion": "stretches Bi–O antisymmetrically"}, {"frequency_cm-1": 515, "symmetry": "Eu (⊥ c)", "relative_intensity": 55, "raman_active": false, "kinetic_energy": "O 94%", "motion": "stretches Bi–O antisymmetrically"}, {"frequency_cm-1": 525, "symmetry": "Eg", "relative_intensity": null, "raman_active": true, "kinetic_energy": "O 99%", "motion": "stretches Bi–O antisymmetrically"}, {"frequency_cm-1": 576, "symmetry": "A2g", "relative_intensity": null, "raman_active": false, "kinetic_energy": "O 100%", "motion": "stretches Bi–O symmetrically"}, {"frequency_cm-1": 581, "symmetry": "A1g", "relative_intensity": null, "raman_active": true, "kinetic_energy": "O 100%", "motion": "stretches Bi–O symmetrically"}]}, "structure": {"cell": {"a": 9.912, "c": 12.046}, "sites": [["Ag", "6a", 0, 0, 0.25], ["Sr", "18e", 0.3471, 0, 0.25], ["Bi", "6b", 0, 0, 0], ["O", "36f", 0.0297, 0.1893, 0.4013]], "relaxed_in": "r²SCAN", "starting_structure": "a guess, made by putting other elements into another crystal's structure, and relaxing or resizing it with learned potentials"}, "ground_state": {"method": "r²SCAN", "program": "dft", "energy_above_hull_meV_per_atom": 3, "magnetic_order": "none"}, "notes_on_the_results": {"notes": ["The Born charges, as means over directions and each element's atoms, are 1.12 for Ag, 2.56 for Sr, 4.25 for Bi and −2.18 for O. A line's dipole needn't follow from the mean Born charges, since their principal values run from 0.71 to 1.94 for Ag and from −2.76 to −1.73 for O."]}, "run_times": {"this_property": ["r²SCAN DFPT Γ-point phonons, permittivity and Born charges with their ground state (22 atoms, 54 k-points, further k-points of its own for the field's response): 3.3 min on 16 vCPUs (Intel Xeon)."]}}